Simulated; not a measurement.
{"material": "Fm-3m CeO₂(110) on Pnma Sb₂S₃(100)", "family": "junctions of semiconductors and insulators", "design": {"substrate": "Sb2S3", "film": "CeO2", "fit": 1}, "method": "One abrupt interface between two stoichiometric slabs in vacuum, at 0 K, with the film strained to the substrate. Each crystal was relaxed beforehand in r²SCAN+rVV10 in VASP. The learned potential PET-MAD ranked its faces and endings, and with D3 chose the arrangement, and but for a ferromagnet set the film's thinning and inner displacements and each slab's far face, which DFT holds as they are. r²SCAN+rVV10 in our DFT code (PAW, 480 eV, dipole correction) relaxed up to 6 Å on each side of the interface, and the same atoms of each slab alone, for up to three pairs of endings. The values are those of the pair with the highest work of separation less what its two cuts cost in the potential. Band edges are those of the unstrained bulk crystals in HSE06, plus any spin–orbit shift from r²SCAN in VASP, lined up by the atoms' potentials in each slab's middle, and followed to the interface along any field there.", "check_against_measurements": {"summary": "The valence offsets were compared with published measurements on 103 pairs, whatever face was measured, and the conduction offsets on 40, many of them derived from measured gaps. They were 0.91 and 0.93 eV off (root mean square). Half of the valence offsets were within 0.38 eV, but 19 missed by over 1 eV, and the worst by 3.9 eV. Sorted afterwards, those with a face that is said to be made neutral by a partly filled plane, or with a warning of a field, did no better than predicting no change, and those with a gap of over 6 eV were about 1.2 eV off. The work and the dipole are unchecked. About a fifth of the library was added after this comparison: most of its magnets, ordered alloys and semimetals, every crystal of over 24 atoms, and those with Pr, Nd or a noble gas.", "properties": {"valence offset": {"bar": "missed, with a mean error in a change of 0.92 eV, against a bar of 0.35 and 1.76 for predicting no change", "least_change_taken_as_resolved": "0.95 eV"}, "conduction offset": {"bar": "missed, with a mean error in a change of 0.70 eV, against a bar of 0.35 and 1.42 for predicting no change", "least_change_taken_as_resolved": "0.95 eV"}}}, "warnings": ["Nothing tests whether the two crystals would react, or whether this interface could be grown. Other faces, endings or oxygen contents can give very different values."], "substrate": {"formula": "Sb2S3", "space_group": "Pnma", "lattice_lengths_A": [11.443, 3.839, 11.22], "face": "(100)", "cells_in_the_ending": 1, "outer_planes_before_relaxing": "S, SbS at 0.8 Å, SbS at 1.9 Å, SbS at 2.8 Å", "hse06_gap_eV": 1.78, "spin_orbit_coupling_included": true, "bare_ionisation_energy_eV": 5.78, "bare_electron_affinity_eV": 4.0}, "film": {"formula": "CeO2", "space_group": "Fm-3m", "lattice_lengths_A": [5.422, 5.422, 5.422], "face": "(110)", "cells_in_the_ending": 1, "outer_planes_before_relaxing": "CeO₂, CeO₂ at 1.9 Å", "hse06_gap_eV": 3.48, "spin_orbit_coupling_included": true, "bare_ionisation_energy_eV": 6.23, "bare_electron_affinity_eV": 2.75}, "fit": "2 cells of CeO₂(110) on 1 of Sb₂S₃(100), with [1-10] along [010], in 43.1 Å² and 100 atoms; the film is strained by +3.5% and +0.1% in the plane and −1.0% along its normal", "values": {"valence_offset_eV": -1.84, "conduction_offset_eV": -0.15, "work_of_separation_J_per_m2": 0.45, "shortest_distance_across_A": 2.27, "interface_dipole_eV": -1.39, "alignment": "between types I and II, as the two conduction edges are nearly level"}, "standard_errors": {}, "definitions": {"valence_offset_eV": "The film's valence edge less the substrate's.", "conduction_offset_eV": "The film's conduction edge less the substrate's.", "work_of_separation_J_per_m2": "The energy to part the interface into two relaxed slabs, with the film still strained.", "shortest_distance_across_A": "The shortest distance between an atom of the substrate and one of the film.", "interface_dipole_eV": "How far joining raises the film's levels against the substrate's, from where a common vacuum level puts them."}, "search": ["the learned potential PET-MAD, with D3's dispersion, relaxed 32 placings, and has a work of separation of 0.58 J/m² for this one", "Sb₂S₃ ends, before relaxing and in one cell of its face, in S, SbS at 0.8 Å, SbS at 1.9 Å, SbS at 2.8 Å", "CeO₂ ends, before relaxing and in one cell of its face, in CeO₂, CeO₂ at 1.9 Å"], "other_endings": [], "bonding": "shortest distance across 2.27 Å (O–Sb, the film's atom first); contacts within 1.17 times their covalent radii and 0.7 Å of both atoms' shortest: O–Sb 2.3 per nm² at 2.27 Å, Ce–S 4.6 per nm² at 3.01–3.60 Å", "structure": {"cell_A": [[3.839, 0.0, 0.0], [0.0, 11.22, 0.0], [0.0, 0.0, 53.76]], "symbols": "S Sb S S Sb Sb S S Sb S S Sb S S Sb Sb S S Sb S S Sb S S Sb Sb S S Sb S S Sb S S Sb Sb S S Sb S Ce O O Ce O O Ce O O Ce O O Ce O O Ce O O Ce O O Ce O O Ce O O Ce O O Ce O O Ce O O Ce O O Ce O O Ce O O Ce O O Ce O O Ce O O Ce O O Ce O O", "substrate_atoms": 40, "positions_from_the_learned_potential_A": [[0.95, 2.08, 6.51], [2.87, 0.43, 7.2], [2.87, 4.95, 7.25], [0.96, 9.77, 8.32], [0.95, 3.83, 8.43], [2.87, 7.6, 9.18], [2.87, 1.31, 9.47], [0.95, 6.25, 10.22], [0.95, 10.8, 10.56], [2.87, 9.02, 11.23], [0.96, 3.47, 12.24], [2.88, 5.22, 12.89], [2.88, 0.68, 13.16], [0.96, 6.98, 14.01], [0.96, 1.95, 14.25], [2.88, 9.27, 14.91], [2.88, 4.24, 15.16], [0.96, 10.54, 16.0], [0.96, 6.0, 16.28], [2.88, 7.75, 16.93], [0.96, 2.14, 17.96], [2.88, 0.39, 18.61], [2.88, 4.93, 18.88], [0.96, 9.85, 19.73], [0.96, 3.66, 19.98], [2.88, 7.56, 20.63], [2.88, 1.37, 20.88], [0.96, 6.29, 21.73], [0.96, 10.83, 22.0], [2.88, 9.08, 22.65], [0.99, 3.48, 23.74], [2.93, 5.36, 24.5], [2.9, 0.68, 24.67], [0.99, 7.05, 25.33], [0.99, 2.14, 25.77], [2.91, 9.55, 26.04], [2.91, 4.1, 26.71], [0.98, 10.5, 27.41], [1.0, 6.2, 27.92], [2.91, 7.82, 28.23], [1.03, 1.47, 47.11], [2.95, 0.15, 47.25], [2.94, 2.77, 47.25], [2.95, 4.28, 45.53], [1.02, 2.88, 45.41], [1.03, 0.08, 45.4], [1.03, 1.48, 43.46], [2.94, 0.08, 43.51], [2.94, 2.87, 43.51], [2.94, 4.29, 41.63], [1.03, 2.88, 41.63], [1.03, 0.08, 41.63], [1.03, 1.48, 39.73], [2.94, 0.08, 39.73], [2.94, 2.88, 39.73], [2.94, 4.29, 37.84], [1.03, 2.88, 37.84], [1.03, 0.08, 37.84], [1.03, 1.48, 35.94], [2.94, 0.08, 35.94], [2.94, 2.88, 35.94], [2.94, 4.29, 34.08], [1.03, 2.9, 34.04], [1.02, 0.08, 34.07], [1.03, 1.43, 32.09], [2.95, 0.03, 32.21], [2.95, 2.82, 32.14], [2.95, 4.16, 30.39], [1.03, 3.02, 30.28], [1.02, 0.03, 30.42], [1.03, 7.08, 47.11], [2.95, 5.76, 47.25], [2.94, 8.38, 47.25], [2.95, 9.89, 45.53], [1.02, 8.49, 45.41], [1.03, 5.69, 45.4], [1.03, 7.09, 43.46], [2.94, 5.69, 43.51], [2.94, 8.48, 43.51], [2.94, 9.9, 41.63], [1.03, 8.49, 41.63], [1.03, 5.69, 41.63], [1.03, 7.09, 39.73], [2.94, 5.69, 39.73], [2.94, 8.49, 39.73], [2.94, 9.9, 37.84], [1.03, 8.49, 37.84], [1.03, 5.69, 37.84], [1.03, 7.09, 35.94], [2.94, 5.69, 35.94], [2.94, 8.49, 35.94], [2.94, 9.89, 34.12], [1.02, 8.5, 34.06], [1.02, 5.7, 34.01], [1.02, 7.14, 32.08], [2.94, 5.6, 32.05], [2.95, 8.45, 32.21], [2.97, 9.91, 30.45], [1.02, 8.63, 30.47], [1.02, 5.7, 30.0]], "relaxed_positions_A": [[0.95, 2.08, 6.51], [2.87, 0.43, 7.2], [2.87, 4.95, 7.25], [0.96, 9.77, 8.32], [0.95, 3.83, 8.43], [2.87, 7.6, 9.18], [2.87, 1.31, 9.47], [0.95, 6.25, 10.22], [0.95, 10.8, 10.56], [2.87, 9.02, 11.23], [0.96, 3.47, 12.24], [2.88, 5.22, 12.89], [2.88, 0.68, 13.16], [0.96, 6.98, 14.01], [0.96, 1.95, 14.25], [2.88, 9.27, 14.91], [2.88, 4.24, 15.16], [0.96, 10.54, 16.0], [0.96, 6.0, 16.28], [2.88, 7.75, 16.93], [0.96, 2.14, 17.96], [2.88, 0.39, 18.61], [2.88, 4.93, 18.88], [0.96, 9.85, 19.73], [0.96, 3.66, 19.98], [2.88, 7.56, 20.63], [2.88, 1.37, 20.88], [0.96, 6.29, 21.73], [0.96, 10.83, 22.0], [2.88, 9.08, 22.65], [0.99, 3.46, 23.7], [2.93, 5.33, 24.43], [2.9, 0.67, 24.65], [0.99, 7.0, 25.35], [0.99, 2.14, 25.75], [2.9, 9.61, 26.04], [2.91, 4.1, 26.65], [0.98, 10.53, 27.42], [1.0, 6.22, 27.87], [2.91, 7.84, 28.25], [1.02, 1.46, 47.13], [2.94, 0.14, 47.27], [2.93, 2.75, 47.27], [2.94, 4.27, 45.55], [1.02, 2.86, 45.42], [1.02, 0.06, 45.42], [1.02, 1.47, 43.47], [2.94, 0.06, 43.53], [2.94, 2.86, 43.53], [2.94, 4.27, 41.65], [1.02, 2.87, 41.65], [1.02, 0.06, 41.65], [1.02, 1.47, 39.75], [2.94, 0.06, 39.75], [2.94, 2.87, 39.75], [2.94, 4.27, 37.85], [1.02, 2.87, 37.85], [1.02, 0.06, 37.85], [1.02, 1.47, 35.95], [2.94, 0.06, 35.95], [2.94, 2.87, 35.95], [2.94, 4.27, 34.08], [1.02, 2.9, 34.06], [1.02, 0.07, 34.09], [1.02, 1.44, 32.11], [2.94, 0.04, 32.22], [2.94, 2.85, 32.15], [2.94, 4.2, 30.4], [1.02, 3.04, 30.3], [1.02, 0.06, 30.41], [1.02, 7.07, 47.13], [2.94, 5.75, 47.27], [2.93, 8.36, 47.27], [2.94, 9.88, 45.55], [1.02, 8.47, 45.42], [1.02, 5.67, 45.42], [1.02, 7.08, 43.47], [2.94, 5.67, 43.53], [2.94, 8.47, 43.53], [2.94, 9.88, 41.65], [1.02, 8.48, 41.65], [1.02, 5.67, 41.65], [1.02, 7.08, 39.75], [2.94, 5.67, 39.75], [2.94, 8.48, 39.75], [2.94, 9.88, 37.85], [1.02, 8.48, 37.85], [1.02, 5.67, 37.85], [1.02, 7.08, 35.95], [2.94, 5.67, 35.95], [2.94, 8.48, 35.95], [2.94, 9.88, 34.11], [1.02, 8.49, 34.08], [1.02, 5.69, 34.04], [1.02, 7.12, 32.09], [2.94, 5.61, 32.08], [2.94, 8.44, 32.21], [2.94, 9.91, 30.44], [1.02, 8.66, 30.48], [1.02, 5.71, 30.09]], "largest_force_eV_per_A": 0.054}, "run_times": ["structure search with the learned potential PET-MAD and D3 (100 atoms): 206 s on 16 vCPUs (AMD EPYC).", "r²SCAN+rVV10 potentials and edges of a bulk crystal in our DFT code (20 atoms): 6 s on 16 vCPUs (AMD EPYC).", "HSE06 band edges of a bulk crystal in our DFT code (20 atoms): 18 s on 16 vCPUs (AMD EPYC).", "r²SCAN+rVV10 potentials and edges of a bulk crystal in our DFT code (3 atoms): 14 s on 16 vCPUs (AMD EPYC).", "HSE06 band edges of a bulk crystal in our DFT code (3 atoms): 74 s on 16 vCPUs (AMD EPYC).", "r²SCAN+rVV10 relaxation of a slab in our DFT code, 3 runs (60 to 100 atoms): 219 to 4,670 s each on 16 vCPUs (AMD EPYC, Intel Xeon).", "r²SCAN+rVV10 single point of a slab in our DFT code, 2 runs (60 to 100 atoms): 472 to 1,454 s each on 16 vCPUs (Intel Xeon).", "r²SCAN+rVV10 relaxation of a slab in our DFT code (40 atoms): 27 s on 16 vCPUs (AMD EPYC).", "r²SCAN+rVV10 single point of a slab in our DFT code (40 atoms): 57 s on 16 vCPUs (Intel Xeon)."]}